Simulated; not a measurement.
{"material": "C2/m Sr₂Ru₃O₁₀(10-1) on R-3m NaInS₂(10-14)", "family": "metals on semiconductors and insulators", "design": {"substrate": "NaInS2", "film": "Sr2Ru3O10", "fit": 1}, "method": "One abrupt interface between two stoichiometric slabs in vacuum, at 0 K, with the film strained to the substrate. Indices are on the axes of each space group's standard setting. Each crystal was relaxed beforehand in r²SCAN+rVV10 in VASP. The learned potential PET-MAD ranked its faces and endings, and with D3 chose the arrangement, and but for magnetic metals and some other magnets set the film's thinning and inner displacements and each slab's far face, which DFT holds as they are. r²SCAN+rVV10 in our DFT code (PAW, 480 eV, dipole correction) relaxed up to 6 Å on each side of the interface, and the same atoms of each slab alone, for up to three pairs of endings. The values are those of the pair with the highest work of separation less the cost of its two cuts, which is the potential's less what the bare slabs gain in DFT. Band edges are those of the unstrained bulk crystals in HSE06, plus any spin–orbit shift from r²SCAN in VASP, lined up by the atoms' potentials in each slab's middle, and followed to the interface along any field there.", "check_against_measurements": {"summary": "The barriers were compared with published measurements on 249 pairs, whatever face was measured and with a pair's two barriers related by its measured gap, and were 0.45 eV off for electrons and 0.53 for holes (root mean square), with the largest misses on wide gaps. Their differences between two substrates under one metal beat predicting none, though for electrons only narrowly without the gaps of over 5 eV, but those between two metals on one substrate didn't: they were 0.44 eV off against 0.38, though 70% of those measured at 0.2 eV or more had the right sign. The works were compared with those of 62 pairs, mostly from liquid drops on ceramics or glass and then raised by 28% (the median by which the solid metals' calculated surface energies exceed their liquids' measured surface tensions), and were 0.76 J/m² too high on average, most of all on nitrides, SiC and diamond, and their differences were worse than predicting none (1.04 against 0.54 J/m²). The dipole is unchecked. Where two metals' barriers were calculated to differ by 0.65 eV or more, the measured difference was typically a third of that, so a ranking of metals is the calculation's, and may not hold in real contacts. The 25 electron barriers that were calculated at 0.6 eV or less, with 1.5 eV or more for holes, were 0.5 eV too low on average. About a fifth of the library was added after this comparison: most of its magnets, ordered alloys and semimetals, every crystal of over 24 atoms, and those with Pr, Nd or a noble gas. Eleven electron barriers with those metals, seven of them Cr's, were then 0.77 eV off, or 0.43 without Cr on BN, which was 2.2 eV too low. Three more were stopped unfinished.", "properties": {"electron barrier": {"bar": "missed, with an error in a change of substrate of 0.63 eV, against a bar of 0.40 and 1.31 for predicting no change", "least_change_taken_as_resolved": "0.65 eV"}, "hole barrier": {"bar": "missed, with an error in a change of substrate of 0.80 eV, against a bar of 0.40 and 1.71 for predicting no change", "least_change_taken_as_resolved": "0.8 eV"}}, "failed": {"a barrier's change between two metals on one substrate": "an error of 0.44 eV, against a bar of 0.40 and 0.38 for predicting no change", "work of separation": "an error in a change of 1.04 J/m², against a bar of 0.45 and 0.54 for predicting no change"}}, "known_limit": "Against measurements of liquid metals on crystals with a gap, this method's works of separation did worse than predicting no change. They are those of ideal, clean faces, and can be many times the measured ones, above all on diamond, SiC and nitrides. Our DFT code often warns that a k-mesh, which is shifted off Γ, lacks the crystal's symmetry. For 107 bulk crystals with that warning, the HSE06 gaps were within 0.1 eV of VASP's. Its effect on the slabs is untested.", "warnings": ["Nothing tests how far the two crystals would react in time, or whether this interface could be grown. Other faces, endings or oxygen contents can give very different values."], "caution": "Some of these results are doubtful; see the notes after them.", "substrate": {"formula": "NaInS2", "space_group": "R-3m", "lattice_lengths_A": [3.808, 3.808, 19.697], "face": "(10-14)", "cells_in_the_ending": 1, "outer_planes_before_relaxing": "NaInS₂, NaInS₂ at 2.8 Å", "on_the_relaxed_bare_face": "each element's outermost atom lies at a depth of 0.0 Å for S, 0.2 Å for Na and 0.4 Å for In", "hse06_gap_eV": 2.8, "r2scan_rvv10_gap_without_spin_orbit_coupling_eV": 2.29, "spin_orbit_coupling_included": true, "bare_ionisation_energy_eV": 6.07, "bare_electron_affinity_eV": 3.27}, "film": {"formula": "Sr2Ru3O10", "space_group": "C2/m", "lattice_lengths_A": [11.014, 5.528, 6.541], "face": "(10-1)", "cells_in_the_ending": 1, "outer_planes_before_relaxing": "O, O at 0.5 Å, O₃ at 1.3 Å, Sr₂Ru₃ at 1.8 Å (the cut goes through a plane of O₂, and leaves it partly filled, with O)", "on_the_relaxed_bare_face": "each element's outermost atom lies at a depth of 0.0 Å for O, 1.3 Å for Sr and 1.3 Å for Ru", "note": "The lattice lengths are the unstrained crystal's, and the bare levels the strained film's.", "bare_work_function_eV": 6.03}, "fit": "2 cells of Sr₂Ru₃O₁₀(10-1) on 4 of NaInS₂(10-14), with [101] along [4-40-1], in 120.3 Å² and 232 atoms; the film is strained by +0.1% and −4.4% in the plane and +0.9% along its normal", "values": {"electron_barrier_eV": 1.77, "hole_barrier_eV": 1.03, "work_of_separation_J_per_m2": 0.83, "shortest_distance_across_A": 1.66, "interface_dipole_eV": 0.98}, "standard_errors": {}, "definitions": {"electron_barrier_eV": "The substrate's conduction edge less the Fermi level.", "hole_barrier_eV": "The Fermi level less the substrate's valence edge.", "work_of_separation_J_per_m2": "The energy to part the interface into two relaxed slabs, with the film still strained.", "shortest_distance_across_A": "The shortest distance between an atom of the substrate and one of the film.", "interface_dipole_eV": "How far joining raises the film's levels against the substrate's, from where a common vacuum level puts them."}, "search": ["the learned potential PET-MAD, with D3's dispersion, relaxed 32 placings of 2 pairs of endings, and has a work of separation of 0.84 J/m² for this one", "NaInS₂ ends, before relaxing and in one cell of its face, in NaInS₂, NaInS₂ at 2.8 Å", "Sr₂Ru₃O₁₀ ends, before relaxing and in one cell of its face, in O, O at 0.5 Å, O₃ at 1.3 Å, Sr₂Ru₃ at 1.8 Å (the cut goes through a plane of O₂, and leaves it partly filled, with O)"], "other_endings": ["in the same DFT with Sr₂Ru₃O₁₀ ending in O₂, O₃ at 0.7 Å, Sr₂Ru₃ at 1.3 Å, O₃ at 1.8 Å, which ranks 0.15 J/m² behind: electron barrier 1.57 eV, hole barrier 1.24 eV, dipole +0.59 eV and work of separation 0.76 J/m², with a bare work function of 5.43 eV for Sr₂Ru₃O₁₀ and O–S nearest across (its joined cell's furthest atom, of Na, moved 1.39 Å; less sure, for a rearranged joined cell and a rearranged bare slab)"], "bonding": "shortest distance across 1.66 Å (O–S, the film's atom first); contacts within 1.17 times their covalent radii and 0.7 Å of both atoms' shortest: O–S 0.8 per nm² at 1.66 Å, O–In 2.5 per nm² at 2.06–2.27 Å, O–Na 4.2 per nm² at 2.17–2.59 Å, Ru–S 0.8 per nm² at 2.92 Å, Sr–S 2.5 per nm² at 3.17–3.39 Å", "structure": {"cell_A": [[7.615, 7.902, 0.0], [-7.615, 7.902, 0.0], [0.0, 0.0, 44.8]], "symbols": "S Na In S S Na In S S Na In S S Na In S S Na In S S Na In S S Na In S S Na In S S Na In S S Na In S S Na In S S Na In S S Na In S S Na In S S Na In S S Na In S S Na In S S Na In S S Na In S S Na In S S Na In S S Na In S S Na In S S Na In S S Na In S S Na In S S Na In S S Na In S O O O O O Sr Ru Ru Ru Sr O O O O O O O O O O Sr Ru Ru Ru Sr O O O O O O O O O O Sr Ru Ru Ru Sr O O O O O O O O O O Sr Ru Ru Ru Sr O O O O O O O O O O Sr Ru Ru Ru Sr O O O O O O O O O O Sr Ru Ru Ru Sr O O O O O O O O O O Sr Ru Ru Ru Sr O O O O O O O O O O Sr Ru Ru Ru Sr O O O O O", "substrate_atoms": 112, "positions_from_the_learned_potential_A": [[5.72, 6.94, 7.09], [0.0, 12.67, 7.26], [0.0, 8.6, 7.53], [-1.91, 10.46, 7.39], [0.0, 8.74, 10.07], [5.71, 6.6, 10.0], [-1.9, 10.59, 10.04], [-0.0, 12.39, 10.13], [-1.9, 10.59, 12.7], [0.0, 8.46, 12.8], [0.0, 12.42, 12.8], [5.71, 6.34, 12.9], [0.0, 12.42, 15.44], [-1.9, 10.3, 15.54], [5.71, 6.35, 15.54], [0.0, 8.18, 15.64], [5.71, 6.36, 18.18], [0.0, 12.13, 18.28], [0.0, 8.18, 18.28], [-1.9, 10.01, 18.38], [-0.02, 8.17, 20.89], [5.72, 6.05, 21.05], [-1.86, 10.03, 21.03], [-0.0, 11.87, 21.14], [-1.89, 10.01, 23.61], [-3.82, 7.93, 23.53], [-3.79, 11.85, 23.77], [-1.89, 13.42, 24.53], [1.91, 6.94, 7.09], [3.81, 4.76, 7.26], [-3.8, 8.6, 7.53], [1.9, 2.56, 7.39], [-3.81, 8.74, 10.07], [1.9, 6.6, 10.0], [1.9, 2.69, 10.04], [3.81, 4.49, 10.13], [1.9, 2.69, 12.7], [-3.81, 8.46, 12.8], [3.81, 4.51, 12.8], [1.9, 6.34, 12.9], [3.81, 4.52, 15.44], [1.9, 2.4, 15.54], [1.9, 6.35, 15.54], [-3.81, 8.18, 15.64], [1.9, 6.36, 18.18], [3.81, 4.23, 18.28], [-3.81, 8.18, 18.28], [1.9, 2.11, 18.38], [-3.79, 8.16, 20.87], [1.91, 6.09, 21.0], [1.95, 2.08, 21.02], [-3.79, 11.82, 21.11], [-5.61, 9.91, 23.69], [7.5, 7.93, 23.89], [0.3, 3.85, 23.64], [1.99, 5.72, 23.69], [-5.71, 6.94, 7.09], [-3.8, 4.76, 7.26], [3.81, 8.6, 7.53], [1.9, 10.46, 7.39], [3.81, 8.74, 10.07], [-5.71, 6.6, 10.0], [1.9, 10.59, 10.04], [-3.81, 4.49, 10.13], [1.9, 10.59, 12.7], [3.81, 8.46, 12.8], [-3.81, 4.51, 12.8], [-5.71, 6.34, 12.9], [-3.81, 4.52, 15.44], [1.9, 10.3, 15.54], [-5.71, 6.35, 15.54], [3.81, 8.18, 15.64], [-5.71, 6.36, 18.18], [-3.81, 4.23, 18.28], [3.81, 8.18, 18.28], [1.9, 10.01, 18.38], [3.83, 8.2, 20.91], [-5.75, 6.07, 21.04], [1.87, 10.0, 21.02], [-3.82, 4.0, 21.15], [1.84, 9.86, 23.58], [0.05, 7.89, 24.61], [0.06, 11.79, 23.85], [1.88, 13.67, 23.84], [-1.9, 6.94, 7.09], [0.0, 4.76, 7.26], [0.0, 0.69, 7.53], [-1.91, 2.56, 7.39], [0.0, 0.84, 10.07], [-1.9, 6.6, 10.0], [-1.9, 2.69, 10.04], [-0.0, 4.49, 10.13], [-1.9, 2.69, 12.7], [-0.0, 0.56, 12.8], [-0.0, 4.51, 12.8], [-1.9, 6.34, 12.9], [-0.0, 4.52, 15.44], [-1.9, 2.4, 15.54], [-1.9, 6.35, 15.54], [-0.0, 0.27, 15.64], [-1.9, 6.36, 18.18], [0.0, 4.23, 18.28], [-0.0, 0.28, 18.28], [-1.9, 2.11, 18.38], [-0.02, 0.33, 20.97], [-1.89, 6.06, 20.96], [-1.96, 2.16, 21.03], [-0.01, 3.95, 21.11], [-1.99, 2.34, 23.64], [3.86, 7.85, 23.84], [3.54, 11.75, 23.82], [-2.35, 5.85, 25.15], [-2.14, 5.71, 37.71], [1.18, 8.62, 37.35], [2.06, 6.14, 37.43], [-0.51, 0.54, 36.94], [-2.06, 2.84, 37.07], [-1.06, 7.99, 36.32], [2.28, 7.5, 36.38], [-2.39, 4.55, 36.38], [-0.43, 2.28, 36.2], [1.73, 10.69, 36.12], [-0.57, 4.22, 35.89], [-2.56, 6.32, 35.38], [3.73, 8.54, 36.29], [3.1, 6.3, 35.04], [1.28, 8.16, 34.97], [-1.23, 1.84, 34.55], [-2.96, 3.86, 34.65], [6.07, 7.26, 33.81], [0.68, 5.68, 33.88], [-1.02, 7.85, 33.79], [4.05, 9.22, 33.37], [-4.13, 4.58, 33.26], [2.53, 5.72, 33.25], [0.76, 7.48, 33.19], [-0.89, 3.96, 33.12], [0.52, 9.32, 32.7], [2.58, 7.51, 32.56], [-2.91, 5.86, 32.82], [4.25, 11.29, 31.97], [6.1, 9.25, 31.97], [0.08, 6.98, 31.47], [2.02, 5.06, 31.47], [-0.37, 4.6, 30.59], [5.66, 6.8, 30.72], [3.95, 8.97, 30.67], [-2.35, 6.51, 30.35], [0.89, 5.87, 30.15], [3.69, 10.77, 30.14], [5.77, 8.63, 30.15], [0.25, 9.09, 30.06], [-2.1, 2.55, 29.61], [-3.85, 4.71, 29.58], [2.17, 7.16, 29.87], [1.68, 4.86, 28.73], [-0.23, 6.8, 28.87], [5.2, 8.21, 28.32], [3.19, 10.17, 28.36], [4.55, 5.67, 27.46], [-1.0, 4.37, 27.95], [-2.74, 6.47, 27.85], [2.54, 7.33, 27.5], [1.92, 10.82, 27.07], [0.74, 4.29, 27.06], [-0.96, 6.1, 27.18], [-2.11, 2.42, 26.93], [2.5, 3.83, 26.3], [0.76, 6.12, 26.31], [3.31, 11.35, 26.04], [4.36, 8.05, 26.02], [-0.32, 3.7, 25.58], [1.67, 1.76, 37.71], [-2.63, 12.57, 37.35], [-1.75, 10.09, 37.43], [-4.32, 4.49, 36.94], [-5.87, 6.8, 37.07], [2.75, 4.04, 36.32], [-1.53, 11.45, 36.38], [-6.2, 8.5, 36.38], [-4.23, 6.23, 36.2], [5.53, 6.74, 36.12], [-4.38, 8.17, 35.89], [1.25, 2.37, 35.38], [-0.08, 12.49, 36.29], [-0.71, 10.25, 35.04], [-2.53, 12.12, 34.97], [-5.04, 5.79, 34.55], [-6.77, 7.81, 34.65], [2.26, 11.21, 33.81], [-3.12, 9.63, 33.88], [2.78, 3.9, 33.79], [0.24, 13.17, 33.37], [-0.32, 0.62, 33.26], [-1.28, 9.67, 33.25], [-3.05, 11.43, 33.19], [-4.7, 7.91, 33.12], [4.33, 5.37, 32.7], [-1.23, 11.46, 32.56], [0.9, 1.91, 32.82], [0.45, 15.24, 31.97], [2.3, 13.21, 31.97], [-3.73, 10.93, 31.47], [-1.78, 9.01, 31.47], [-4.23, 8.51, 30.58], [1.85, 10.72, 30.75], [0.11, 12.91, 30.65], [1.36, 2.61, 30.34], [-2.98, 9.78, 30.17], [-0.13, 14.71, 30.09], [1.93, 12.55, 30.17], [4.09, 5.13, 30.09], [-5.94, 6.45, 29.56], [0.0, 0.75, 29.57], [-1.78, 11.11, 29.72], [-2.16, 8.77, 28.8], [-4.21, 10.65, 28.88], [1.27, 11.99, 28.34], [-0.67, 14.09, 28.29], [1.0, 9.32, 27.16], [-4.87, 8.25, 27.61], [1.0, 2.46, 27.61], [-1.36, 11.69, 27.39], [5.65, 7.04, 26.95], [-2.99, 8.25, 27.12], [-4.74, 10.08, 27.15], [1.5, 14.16, 26.96], [-1.22, 7.92, 26.53], [-2.97, 10.08, 26.41], [7.11, 7.68, 26.16], [0.62, 11.79, 25.96], [-3.43, 7.04, 25.48]], "relaxed_positions_A": [[5.72, 6.94, 7.09], [0.0, 12.67, 7.26], [0.0, 8.6, 7.53], [-1.91, 10.46, 7.39], [0.0, 8.74, 10.07], [5.71, 6.6, 10.0], [-1.9, 10.59, 10.04], [0.0, 12.39, 10.13], [-1.9, 10.59, 12.7], [0.0, 8.46, 12.8], [0.0, 12.42, 12.8], [5.71, 6.34, 12.9], [0.0, 12.42, 15.44], [-1.9, 10.3, 15.54], [5.71, 6.35, 15.54], [0.0, 8.18, 15.64], [5.71, 6.36, 18.18], [0.0, 12.13, 18.28], [0.0, 8.18, 18.28], [-1.9, 10.01, 18.38], [-0.0, 8.16, 20.89], [5.73, 6.04, 21.06], [-1.84, 10.01, 21.03], [-0.0, 11.86, 21.13], [-1.88, 9.98, 23.61], [-3.83, 7.93, 23.52], [-3.78, 11.84, 23.75], [-1.89, 13.42, 24.47], [1.91, 6.94, 7.09], [3.81, 4.76, 7.26], [-3.8, 8.6, 7.53], [1.9, 2.56, 7.39], [-3.81, 8.74, 10.07], [1.9, 6.6, 10.0], [1.9, 2.69, 10.04], [3.81, 4.49, 10.13], [1.9, 2.69, 12.7], [-3.81, 8.46, 12.8], [3.81, 4.51, 12.8], [1.9, 6.34, 12.9], [3.81, 4.52, 15.44], [1.9, 2.4, 15.54], [1.9, 6.35, 15.54], [-3.81, 8.18, 15.64], [1.9, 6.36, 18.18], [3.81, 4.23, 18.28], [-3.81, 8.18, 18.28], [1.9, 2.11, 18.38], [-3.79, 8.15, 20.87], [1.92, 6.09, 21.01], [1.95, 2.06, 21.01], [-3.79, 11.8, 21.12], [-5.59, 9.92, 23.8], [7.51, 7.92, 23.89], [0.28, 3.82, 23.62], [1.97, 5.7, 23.73], [-5.71, 6.94, 7.09], [-3.8, 4.76, 7.26], [3.81, 8.6, 7.53], [1.9, 10.46, 7.39], [3.81, 8.74, 10.07], [-5.71, 6.6, 10.0], [1.9, 10.59, 10.04], [-3.81, 4.49, 10.13], [1.9, 10.59, 12.7], [3.81, 8.46, 12.8], [-3.81, 4.51, 12.8], [-5.71, 6.34, 12.9], [-3.81, 4.52, 15.44], [1.9, 10.3, 15.54], [-5.71, 6.35, 15.54], [3.81, 8.18, 15.64], [-5.71, 6.36, 18.18], [-3.81, 4.23, 18.28], [3.81, 8.18, 18.28], [1.9, 10.01, 18.38], [3.84, 8.18, 20.91], [-5.75, 6.05, 21.03], [1.88, 10.0, 21.02], [-3.8, 3.99, 21.16], [1.89, 9.89, 23.59], [0.07, 7.94, 24.65], [0.06, 11.78, 23.84], [1.84, 13.68, 23.81], [-1.9, 6.94, 7.09], [0.0, 4.76, 7.26], [0.0, 0.69, 7.53], [-1.91, 2.56, 7.39], [0.0, 0.84, 10.07], [-1.9, 6.6, 10.0], [-1.9, 2.69, 10.04], [0.0, 4.49, 10.13], [-1.9, 2.69, 12.7], [0.0, 0.56, 12.8], [0.0, 4.51, 12.8], [-1.9, 6.34, 12.9], [0.0, 4.52, 15.44], [-1.9, 2.4, 15.54], [-1.9, 6.35, 15.54], [0.0, 0.27, 15.64], [-1.9, 6.36, 18.18], [0.0, 4.23, 18.28], [0.0, 0.28, 18.28], [-1.9, 2.11, 18.38], [-0.01, 0.33, 20.98], [-1.87, 6.06, 20.96], [-1.96, 2.15, 21.03], [0.01, 3.93, 21.1], [-1.96, 2.31, 23.66], [3.87, 7.83, 23.8], [3.57, 11.81, 23.85], [-2.4, 5.87, 25.08], [-2.19, 5.74, 37.68], [1.13, 8.65, 37.33], [2.01, 6.16, 37.41], [-0.56, 0.57, 36.92], [-2.11, 2.87, 37.05], [-1.11, 8.02, 36.3], [2.23, 7.53, 36.36], [-2.44, 4.57, 36.36], [-0.48, 2.3, 36.18], [1.68, 10.72, 36.1], [-0.62, 4.25, 35.87], [-2.61, 6.34, 35.35], [3.68, 8.57, 36.27], [3.05, 6.33, 35.02], [1.23, 8.19, 34.95], [-1.28, 1.87, 34.53], [-3.01, 3.89, 34.63], [6.02, 7.29, 33.79], [0.63, 5.7, 33.85], [-1.07, 7.88, 33.77], [4.0, 9.24, 33.35], [-4.18, 4.6, 33.23], [2.48, 5.74, 33.23], [0.71, 7.51, 33.17], [-0.94, 3.99, 33.1], [0.47, 9.35, 32.68], [2.53, 7.54, 32.54], [-2.96, 5.89, 32.8], [4.2, 11.32, 31.95], [6.05, 9.28, 31.94], [0.03, 7.01, 31.44], [1.97, 5.09, 31.45], [-0.43, 4.59, 30.62], [5.64, 6.79, 30.68], [3.94, 8.94, 30.64], [-2.42, 6.54, 30.35], [0.8, 5.86, 30.15], [3.69, 10.75, 30.13], [5.78, 8.6, 30.14], [0.19, 9.1, 30.01], [-2.1, 2.53, 29.62], [-3.86, 4.7, 29.55], [2.09, 7.16, 29.8], [1.58, 4.85, 28.73], [-0.33, 6.79, 28.89], [5.19, 8.25, 28.27], [3.16, 10.19, 28.35], [4.56, 5.74, 27.5], [-1.0, 4.35, 27.95], [-2.78, 6.43, 27.83], [2.56, 7.37, 27.47], [1.87, 10.82, 27.07], [0.74, 4.25, 27.05], [-0.98, 6.09, 27.18], [-2.22, 2.47, 26.94], [2.49, 3.85, 26.39], [0.75, 6.12, 26.36], [3.25, 11.45, 26.07], [4.38, 8.03, 25.97], [-0.34, 3.76, 25.59], [1.62, 1.79, 37.68], [-2.68, 12.6, 37.33], [-1.8, 10.11, 37.41], [-4.37, 4.52, 36.92], [-5.92, 6.82, 37.05], [2.7, 4.07, 36.3], [-1.58, 11.48, 36.36], [-6.25, 8.52, 36.36], [-4.28, 6.26, 36.18], [5.49, 6.77, 36.1], [-4.43, 8.2, 35.87], [1.2, 2.39, 35.35], [-0.12, 12.52, 36.27], [-0.76, 10.28, 35.02], [-2.58, 12.14, 34.95], [-5.09, 5.82, 34.53], [-6.81, 7.84, 34.63], [2.21, 11.24, 33.79], [-3.17, 9.65, 33.85], [2.73, 3.93, 33.77], [0.19, 13.2, 33.35], [-0.37, 0.65, 33.23], [-1.33, 9.69, 33.23], [-3.1, 11.46, 33.17], [-4.74, 7.94, 33.1], [4.28, 5.4, 32.68], [-1.28, 11.49, 32.54], [0.85, 1.94, 32.8], [0.4, 15.27, 31.95], [2.25, 13.23, 31.94], [-3.78, 10.96, 31.44], [-1.83, 9.04, 31.45], [-4.28, 8.52, 30.61], [1.84, 10.72, 30.73], [0.09, 12.9, 30.64], [1.32, 2.62, 30.33], [-3.06, 9.79, 30.14], [-0.13, 14.69, 30.08], [1.94, 12.53, 30.17], [4.03, 5.14, 30.06], [-5.93, 6.43, 29.57], [0.0, 0.74, 29.56], [-1.83, 11.1, 29.67], [-2.22, 8.73, 28.81], [-4.28, 10.65, 28.86], [1.21, 12.0, 28.33], [-0.63, 14.11, 28.28], [0.97, 9.31, 27.13], [-4.87, 8.22, 27.7], [0.99, 2.44, 27.59], [-1.38, 11.76, 27.38], [5.67, 7.08, 26.94], [-3.0, 8.23, 27.13], [-4.74, 10.01, 27.11], [1.55, 14.12, 26.94], [-1.24, 7.9, 26.54], [-2.95, 10.07, 26.42], [7.13, 7.69, 26.16], [0.58, 11.76, 25.94], [-3.51, 7.04, 25.48]], "largest_force_eV_per_A": 0.029}, "notes_on_the_results": {"warnings": ["The joined cell has rearranged, moving an atom of S in NaInS₂ by 1.3 Å, and another search could end elsewhere."]}, "run_times": ["structure search with the learned potential PET-MAD and D3 (232 atoms): 717 s on 16 vCPUs (AMD EPYC).", "r²SCAN+rVV10 potentials and edges of a bulk crystal in our DFT code (4 atoms): 4 s on 16 vCPUs (AMD EPYC).", "HSE06 band edges of a bulk crystal in our DFT code (4 atoms): 7 s on 16 vCPUs (AMD EPYC).", "r²SCAN+rVV10 relaxation of a slab in our DFT code, 5 runs (112 to 232 atoms): 71 to 1,535 s each on 16 vCPUs (AMD EPYC, Intel Xeon).", "r²SCAN+rVV10 single point of a slab in our DFT code, 2 runs (232 atoms): 385 to 451 s each on 60 vCPUs (Intel Xeon).", "r²SCAN+rVV10 single point of a slab in our DFT code, 3 runs (112 to 120 atoms): 88 to 229 s each on 16 vCPUs (AMD EPYC)."]}